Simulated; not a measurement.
{"formula": "Ba5Al2S8", "space_group": "Cmce", "property": "Bader charges", "method": {"name": "r²SCAN+rVV10, with Bader's analysis of the density", "program": "our DFT code", "known_error": "In our tests on over 100 crystals, our DFT code's and VASP's mean charges of an element differed by 0.01 e in the median, and by about 0.3 e at most, in perchlorates, where our DFT code's match a calculation with all the electrons."}, "notes": ["Sites are numbered by element in the order of the structure's list, and are given only where an element's atoms differ by 0.05 e or more.", "A Bader charge is not an oxidation state: in a salt it's usually smaller, and in an alloy it also counts how the atoms share the space.", "Our own script averages the atoms' charges, and gives any maximum of the density on a bond between two like atoms of a non-metal or metalloid to those atoms.", "The remaining notes are on the crystal's structure and ground state.", "The gap in r²SCAN+rVV10 is typically 20 to 30% too narrow, by our tests."], "structure": {"cell": {"a": 22.409, "b": 12.087, "c": 11.847}, "sites": [["Ba", "8e", 0.25, 0.2439, 0.25], ["Ba", "16g", 0.0978, 0.1599, 0.5057], ["Ba", "16g", 0.1018, 0.007, 0.8428], ["Al", "8d", 0.2504, 0, 0], ["Al", "8f", 0, 0.1863, 0.2322], ["S", "8f", 0, 0.0305, 0.346], ["S", "8f", 0, 0.1455, 0.042], ["S", "16g", 0.0914, 0.2461, 0.7578], ["S", "16g", 0.1877, 0.0005, 0.648], ["S", "16g", 0.1891, 0.1474, 0.0042]], "relaxed_in": "r²SCAN+rVV10", "starting_structure": "a guess, made by putting other elements into another crystal's structure, and relaxing or resizing it with learned potentials"}, "values": {"mean_charges_e": {"Ba": 1.49, "Al": 2.33, "S": -1.51}, "charges_of_unlike_sites_e": {"Ba1": 1.57, "Ba2": 1.48, "Ba3": 1.46}, "mean_basin_volumes_Å3": {"Ba": 26.2, "Al": 5.1, "S": 32.5}}, "ground_state": {"method": "r²SCAN+rVV10", "program": "our DFT code", "energy_above_hull_meV_per_atom": 0, "magnetic_order": "none"}, "run_times": {"this_property": ["Our DFT code, r²SCAN+rVV10 single point with Bader charges (60 atoms, 36 k-points): 92 s on 16 vCPUs (Intel Xeon)."]}}